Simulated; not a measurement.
{"title": "Diffusion of He through Mo₃Al, as an interstitial", "series": ["He in intermetallic compounds, between the sites", "Light impurities in Mo₃Al, between the sites"], "method": "Plane-wave PAW DFT in VASP 6.6.1, in a neutral periodic cell of the ideal crystal, of fixed size, with no spin–orbit coupling. The supercells have no spin, though PBEsol tested the guest's main structures for a moment. The learned potentials PET-MAD-S 1.6 and PET-OMAD-S 1.0 proposed structures and shaped the optimiser's steps, and give none of the values. r²SCAN relaxed them with quicker settings: a coarse 2×2×2 k-mesh, a smearing of 0.2 eV, a cutoff of 400 eV, and softer PAW datasets, some with fewer semicore shells. Those also gave the guest's force constants, by central differences with the host held still. Its final energies are single points at 500 eV, with the recommended or harder datasets, on a 4×4×4 mesh in the coarse mesh's density (Harris's energy), extrapolated from a smearing of 0.1 eV to none. For those each structure was given any symmetry that it had within 0.1 Å, and stretched to those datasets' lattice, which was relaxed at 800 eV. r²SCAN+rVV10, PBEsol and RPBE gave single points at those structures on the coarse mesh, stretched to each one's own lattice (for r²SCAN+rVV10 only to first order, by the pressure), and take r²SCAN's correction for the mesh and its force constants. Each relaxed its own gases and elements.", "search": "Between them the potentials found 11 forms and tried 45 paths. r²SCAN's runs on those that could matter numbered 10 for single points, 2 for relaxations and 4 for searches for saddles. Each new saddle that converged was followed down to its ends. Twenty random cases were searched again, harder and from another seed but with the same potentials. They gave no path that was over 0.02 eV (1%) lower. The guest may push out a host atom that stays near, but the crystal has no other defect. In a real film, grain boundaries are often much faster than the lattice.", "definitions": "A migration barrier is the highest saddle of the lowest path found on which the guest can travel without end in those directions, over its lowest form. Directions are on the conventional cell's three axes. The diffusivity is a lone interstitial's, from harmonic transition-state theory for each hop found, summed over the crystal's network of them. It counts only the guest's own vibrations, and leaves out the host's, tunnelling, recrossing, expansion, melting and changes of phase. The theory fails where a barrier is under a few kT, and an error of 0.1 eV is 0.75 decades at 400 °C. The activation energy and D₀ are those of the tangent to ln D against 1/kT. The permeability is the interstitials' steady flux times a film's thickness, with 1 bar of each named gas on one side and no guest on the other. It assumes a dilute solution, surfaces in equilibrium with the gases, and that no compound of the guest forms, so under a reactive gas it's only a coefficient, to be scaled down to the guest's real activity. A relaxation volume is the defect's swelling of the crystal at a fixed shape: the rise in the cell's pressure times its volume, over the bulk modulus for an even scaling of the perfect crystal. A free crystal's can differ much where the crystal is anisotropic or its atoms shift under pressure, and a small one even in sign. The strain energy is roughly what the even swelling would release, and hasn't been taken off.", "known_errors": "We found no sound measurement for this sort of guest and host, so these values are unchecked. In tests, a still finer mesh moved barriers by up to 0.04 eV (3%) in eight cases, harder datasets at 600 eV by up to 0.01 eV (1%) in six, and a self-consistent density by as much in five. The fine mesh's own correction can be 0.2 eV (about 10%), so the path that the coarse one chose may not be quite the lowest. The cell's size wasn't tested. Relaxation volumes come from the coarse mesh, and were up to 12% off for five interstitials, and probably about 20% for copper's vacancy, though one doubtful test gave 50%. A hop that seemed to lie well under the highest had only one single point, which can miss its top.", "host": {"name": "Mo₃Al", "structure": "Cr₃Si type (A15)", "space_group": "Pm-3n (223)", "r²SCAN lattice constants, Å": [4.952, 4.952, 4.952], "r²SCAN bulk modulus, under a uniform stretch with no relaxation, GPa": 235, "supercell": "128 sites, about 14 Å or more from their images", "formation energy, eV per atom": {"r²SCAN": -0.26, "r²SCAN+rVV10": -0.25, "PBEsol": -0.24, "RPBE": -0.24}, "r²SCAN mean Bader charges, e": {"Mo": -0.4, "Al": 1.19}}, "traps": "In r²SCAN, the Al vacancy binds this guest by 2.69 eV. In r²SCAN, the Mo vacancy binds this guest by 3.59 eV. With vacancies in equilibrium, r²SCAN has at most about 10^-2 of the guests as interstitials at 400 °C. So a measured diffusivity would be that much lower, unless the guest moves faster with vacancies, which wasn't calculated. Such traps lower the effective diffusivity, but not the steady permeation by interstitials.", "values": {"migration barrier in all three dimensions, eV": {"static": {"r²SCAN": 0.22, "r²SCAN+rVV10": 0.22, "PBEsol": 0.24, "RPBE": 0.21}, "with zero-point energies": {"r²SCAN": 0.2, "r²SCAN+rVV10": 0.21, "PBEsol": 0.23, "RPBE": 0.2}}, "agreement": "r²SCAN, r²SCAN+rVV10, PBEsol and RPBE put the lowest static barrier from 0.21 to 0.24 eV, a spread of 14% of r²SCAN's value.", "diffusivity": {"log₁₀ D, with D in m²/s": {"100 °C": {"r²SCAN": -9.5, "r²SCAN+rVV10": -9.6, "PBEsol": -9.8, "RPBE": -9.4}, "400 °C": {"r²SCAN": -8.2, "r²SCAN+rVV10": -8.3, "PBEsol": -8.4, "RPBE": -8.2}, "800 °C": {"r²SCAN": -7.7, "r²SCAN+rVV10": -7.7, "PBEsol": -7.8, "RPBE": -7.7}}, "activation energy at 400 °C, eV": {"r²SCAN": 0.2, "r²SCAN+rVV10": 0.21, "PBEsol": 0.23, "RPBE": 0.19}, "log₁₀ D₀ at 400 °C, with D₀ in m²/s": {"r²SCAN": -6.7, "r²SCAN+rVV10": -6.7, "PBEsol": -6.6, "RPBE": -6.7}}, "log₁₀ of the permeability, in atoms m⁻¹ s⁻¹": {"under He": {"100 °C": {"r²SCAN": -56.2, "r²SCAN+rVV10": -56.2, "PBEsol": -53.1, "RPBE": -56.8}, "400 °C": {"r²SCAN": -24.0, "r²SCAN+rVV10": -24.0, "PBEsol": -22.3, "RPBE": -24.3}, "800 °C": {"r²SCAN": -9.0, "r²SCAN+rVV10": -9.0, "PBEsol": -7.9, "RPBE": -9.2}}}}, "the lowest form, in r²SCAN": {"form": "The guest lies 1.75 Å from the nearest site, which is one of Mo.", "guest's nearest atoms' distances, Å": {"Mo": [1.9, 1.9, 1.9], "Al": [2.27, 2.27]}, "guest's Bader charge, e": -0.2, "guest's Bader volume, Å³": 3.6, "quanta of the guest's vibrations, meV": [50, 68, 68], "relaxation volume, Å³": 6.4, "strain energy of the fixed cell, eV": 0.02, "atoms around the guest (x y z from it, Å)": "Mo 0.00 -1.35 -1.35; Mo 1.35 0.00 1.35; Mo -1.35 1.35 0.00; Al -1.31 -1.31 1.31; Al 1.31 1.31 -1.31; Mo 1.24 -2.48 1.24; Mo -2.48 -1.24 -1.24; Mo -1.24 1.24 2.48; Mo -1.24 1.24 -2.48; Mo 1.24 2.48 1.24; Mo 2.48 -1.24 -1.24"}, "the highest saddle for travel in all three dimensions, in r²SCAN": {"on a hop in which": "the guest moves 1.35 Å", "form": "The guest lies 1.64 Å from the nearest site, which is one of Mo.", "guest's nearest atoms' distances, Å": {"Mo": [1.83, 1.83, 2.27], "Al": [1.92]}, "guest's Bader charge, e": -0.21, "guest's Bader volume, Å³": 3.7, "quanta of the guest's vibrations across the path, meV": [72, 83], "relaxation volume, Å³": 6.8, "strain energy of the fixed cell, eV": 0.02, "atoms around the guest (x y z from it, Å)": "Mo -0.11 -0.44 -1.77; Mo 1.28 0.90 0.96; Al -1.57 -0.45 1.01; Mo 1.21 -1.68 0.93; Mo -1.38 2.12 -0.36; Al 1.14 2.08 -1.59; Mo 2.39 -0.40 -1.59; Mo -2.58 -0.40 -1.60; Mo -1.35 -2.86 -0.35; Mo -1.33 2.07 2.11; Mo -0.11 -0.40 3.36; Al 1.14 -2.88 -1.58"}, "path": {"about": "These hops can be repeated without end, with any steps between forms that differ by under 0.35 Å, which are taken to have no barrier and aren't listed. Energies here are r²SCAN's with the quicker settings, which can be 0.1 eV or more off, over form A, which is the lowest. A form with no energy wasn't fully relaxed in DFT, and its shape may be a learned potential's.", "forms": {"A": {"energy, eV": 0.0, "form": "The guest lies 1.75 Å from the nearest site, which is one of Mo.", "guest's nearest atoms' distances, Å": {"Mo": [1.9, 1.9, 1.9], "Al": [2.27, 2.27]}}, "B": {"energy, eV": 0.18, "form": "The guest lies 1.68 Å from the nearest site, which is one of Al.", "guest's nearest atoms' distances, Å": {"Mo": [1.89, 1.91, 1.91], "Al": [1.94]}}}, "hops": [{"from": "A", "to": "B", "in which": "the guest moves 1.35 Å", "top, eV": 0.23}, {"from": "B", "to": "A", "in which": "the guest moves 1.35 Å", "top, eV": 0.23}]}, "run_times": ["a perfect crystal, relaxed in r²SCAN in VASP, 4 runs (1 to 8 atoms): 50 to 393 s each on 32 vCPUs (AMD EPYC, Intel Xeon).", "a perfect crystal, relaxed in PBEsol in VASP, 3 runs (1 to 8 atoms): 27 to 182 s each on 32 vCPUs (AMD EPYC).", "a perfect crystal, relaxed in RPBE in VASP, 3 runs (1 to 8 atoms): 27 to 259 s each on 32 vCPUs (AMD EPYC, Intel Xeon).", "a perfect crystal, relaxed in r²SCAN+rVV10 in VASP, 3 runs (1 to 8 atoms): 50 to 359 s each on 32 vCPUs (AMD EPYC, Intel Xeon).", "a reference gas, relaxed in r²SCAN in VASP, with its vibrations (1 atoms): 48 s on 16 vCPUs (AMD EPYC).", "a reference gas, relaxed in PBEsol in VASP, with its vibrations (1 atoms): 33 s on 16 vCPUs (AMD EPYC).", "a reference gas, relaxed in RPBE in VASP, with its vibrations (1 atoms): 43 s on 16 vCPUs (AMD EPYC).", "a reference gas, relaxed in r²SCAN+rVV10 in VASP, with its vibrations (1 atoms): 65 s on 16 vCPUs (AMD EPYC).", "single points in r²SCAN and r²SCAN+rVV10 in VASP, with Bader charges by critic2, and r²SCAN's levels on the fine mesh, 5 runs (128 to 129 atoms): 4,855 to 19,896 s each on 32 vCPUs (AMD EPYC, Intel Xeon).", "a PBEsol single point in VASP, on the coarse mesh, 5 runs (128 to 129 atoms): 1,651 to 2,185 s each on 16 vCPUs (AMD EPYC, Intel Xeon).", "a RPBE single point in VASP, on the coarse mesh, 5 runs (128 to 129 atoms): 1,434 to 2,254 s each on 16 vCPUs (AMD EPYC, Intel Xeon).", "a search for forms and paths with the learned potential PET-MAD-S 1.6, which only proposes structures (129 atoms): 1,721 s on 8 vCPUs (Intel Xeon).", "a search for forms and paths with the learned potential PET-OMAD-S 1.0, which only proposes structures (129 atoms): 982 s on 8 vCPUs (AMD EPYC).", "the choice of the next runs, with any further paths from the learned potential PET-MAD-S 1.6, 6 runs: 2 to 3 s each on 4 vCPUs (AMD EPYC, Intel Xeon).", "a r²SCAN single point in VASP, to screen a proposed structure, 10 runs (129 atoms): 1,320 to 5,425 s each on 16 vCPUs (AMD EPYC, Intel Xeon).", "a r²SCAN relaxation in VASP, with the guest's force constants, 2 runs (129 atoms): 8,498 to 16,960 s each on 32 vCPUs (AMD EPYC, Intel Xeon).", "a r²SCAN search for a saddle in VASP, with the guest's force constants and a descent to its ends, 4 runs (129 atoms): 4,375 to 11,642 s each on 32 vCPUs (AMD EPYC).", "PBEsol single points in VASP, with and without spin, 2 runs (129 atoms): 3,528 to 5,727 s each on 16 vCPUs (AMD EPYC)."]}